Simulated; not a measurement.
{"series": "Adsorption of water and the alcohols, ROH, on amorphous HfO₂ with 6.7 F per nm², beyond DFT", "what_changes": "the group R", "about": "These values are gathered from the members' own records, and the series may have further members that aren't given here. A pair of members is compared in the methods that have both. The methods disagree on it if two put it in opposite orders, each by more than any stated margin, and it's otherwise too close to tell if one is within that margin. Signs are counted likewise. A percentage is null where the mean size is within the margin. Agreement between methods doesn't show that they're right.", "quantities": [{"quantity": "adsorption energy, in eV", "methods_and_checks": ["Plane-wave PAW DFT, with one adsorbate in a periodic slab's cell. A learned potential proposed the poses, r²SCAN+rVV10 relaxed the best, and the other functionals took its lowest structure, which they relaxed again on metals and left as it was elsewhere, so another form may be lower in them. Each value is for the lowest structure found in which the adsorbate stays whole, counted from the clean slab and the free adsorbate, and is negative for binding. A member that reacted in every start, or in effect in its lowest structure, is missing. Reactions weren't searched for and no barrier was calculated, so a member with no remark on a lower product may be only metastable too. Members can also differ in their cell, as each one's coverage shows, and unlike surfaces in their slab's thickness and in how fully they're ended. The methods beyond DFT are single points on r²SCAN+rVV10's structures. The RPA takes the whole slab and PBEsol's orbitals, and rSE adds renormalised single excitations. A CCSD(T)-corrected value is RPA+rSE's on the slab, or failing that r²SCAN+rVV10's, plus CCSD(T)'s difference from it on a capped cluster."], "members": [{"member": "H2O", "note": "0.8 per nm²; O bonded to the surface's Hf at 2.25 Å, hydrogen-bonded, with 1 Hf–F bond of the slab opened, reaching below the outermost atoms; counted from a metastable form of the clean slab; in r²SCAN+rVV10 its class is unchecked against measurements; in RPA+rSE its class is unchecked against measurements", "RPA+rSE": -1.26, "RPA": -1.23, "r²SCAN+rVV10": -1.36, "rev-vdW-DF2": -1.19, "RPBE-D3": -1.08, "HSE06-D3": -1.32, "ωB97M-V": -1.29}, {"member": "EtOH", "note": "0.8 per nm²; O bonded to the surface's Hf at 2.20 Å, hydrogen-bonded, with 1 Hf–F bond of the slab opened, reaching below the outermost atoms; counted from a metastable form of the clean slab; in r²SCAN+rVV10 its class is unchecked against measurements; in RPA+rSE its class is unchecked against measurements", "RPA+rSE": -1.54, "RPA": -1.47, "r²SCAN+rVV10": -1.61, "rev-vdW-DF2": -1.41, "RPBE-D3": -1.31, "HSE06-D3": -1.57, "ωB97M-V": -1.56}], "agreement": {"margin": 0.05, "all methods": {"on_each_member's_sign": {"agree": 2, "disagree": 0}, "on_each_pair's_order": {"agree": 1, "disagree": 0}}, "RPA against RPA+rSE": {"on_each_member's_sign": {"agree": 2, "disagree": 0}, "on_each_pair's_order": {"agree": 1, "disagree": 0}, "mean_difference": 0.05, "mean_absolute_difference_as_percent_of_the_mean_size": 3.6, "mean_absolute_difference_in_changes_between_members_as_percent_of_their_mean_size": 14.3}, "r²SCAN+rVV10 against RPA+rSE": {"on_each_member's_sign": {"agree": 2, "disagree": 0}, "on_each_pair's_order": {"agree": 1, "disagree": 0}, "mean_difference": -0.085, "mean_absolute_difference_as_percent_of_the_mean_size": 6.1, "mean_absolute_difference_in_changes_between_members_as_percent_of_their_mean_size": 10.7}, "rev-vdW-DF2 against RPA+rSE": {"on_each_member's_sign": {"agree": 2, "disagree": 0}, "on_each_pair's_order": {"agree": 1, "disagree": 0}, "mean_difference": 0.1, "mean_absolute_difference_as_percent_of_the_mean_size": 7.1, "mean_absolute_difference_in_changes_between_members_as_percent_of_their_mean_size": 21.4}, "RPBE-D3 against RPA+rSE": {"on_each_member's_sign": {"agree": 2, "disagree": 0}, "on_each_pair's_order": {"agree": 1, "disagree": 0}, "mean_difference": 0.205, "mean_absolute_difference_as_percent_of_the_mean_size": 14.6, "mean_absolute_difference_in_changes_between_members_as_percent_of_their_mean_size": 17.9}, "HSE06-D3 against RPA+rSE": {"on_each_member's_sign": {"agree": 2, "disagree": 0}, "on_each_pair's_order": {"agree": 1, "disagree": 0}, "mean_difference": -0.045, "mean_absolute_difference_as_percent_of_the_mean_size": 3.2, "mean_absolute_difference_in_changes_between_members_as_percent_of_their_mean_size": 10.7}, "ωB97M-V against RPA+rSE": {"on_each_member's_sign": {"agree": 2, "disagree": 0}, "on_each_pair's_order": {"agree": 1, "disagree": 0}, "mean_difference": -0.025, "mean_absolute_difference_as_percent_of_the_mean_size": 1.8, "mean_absolute_difference_in_changes_between_members_as_percent_of_their_mean_size": 3.6}}}]}